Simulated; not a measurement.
{"formula": "GdBr3·6H2O", "space_group": "P2/c", "property": "Bader charges", "method": {"name": "r²SCAN+rVV10, with Bader's analysis of the density", "program": "our DFT code", "known_error": "In our tests on over 100 crystals, our DFT code's and VASP's mean charges of an element differed by 0.01 e in the median, and by about 0.3 e at most, in perchlorates, where our DFT code's match a calculation with all the electrons."}, "notes": ["A Bader charge is not an oxidation state: in a salt it's usually smaller, and in an alloy it also counts how the atoms share the space.", "Our own script averages the atoms' charges, and gives any maximum of the density on a bond between two like atoms of a non-metal or metalloid to those atoms.", "The remaining notes are on the crystal's structure and ground state.", "In a crystal of molecules, the gap in r²SCAN+rVV10 was typically 35 to 45% narrower than by G₀W₀ in our tests.", "r²SCAN+rVV10 can choose the wrong magnetic order, or give one to a crystal that really has none."], "caution": "The crystal's structure or ground state is in some doubt; see the notes after the results.", "values": {"mean_charges_e": {"Gd": 2.26, "O": -1.24, "H": 0.61, "Br": -0.71}, "mean_basin_volumes_Å3": {"Gd": 14.6, "O": 17.3, "H": 2.2, "Br": 39.6}}, "structure": {"cell": {"a": 8.035, "b": 6.646, "c": 12.377, "beta": 127.05}, "sites": [["Gd", "2e", 0, 0.1702, 0.25], ["O", "4g", 0.0528, 0.4258, 0.1406], ["O", "4g", 0.2661, 0.0666, 0.2285], ["O", "4g", 0.3242, 0.3197, 0.431], ["H", "4g", 0.0314, 0.451, 0.8903], ["H", "4g", 0.1935, 0.4709, 0.177], ["H", "4g", 0.2481, 0.0969, 0.1444], ["H", "4g", 0.3287, 0.0669, 0.7543], ["H", "4g", 0.3621, 0.3458, 0.521], ["H", "4g", 0.4512, 0.2657, 0.4483], ["Br", "2f", 0.5, 0.6321, 0.25], ["Br", "4g", 0.2082, 0.1575, 0.9495]], "relaxed_in": "r²SCAN+rVV10", "starting_structure": "a guess, made by putting other elements into another crystal's structure, and relaxing or resizing it with learned potentials"}, "ground_state": {"method": "r²SCAN+rVV10", "program": "our DFT code", "energy_above_hull_meV_per_atom": 0, "magnetic_order": "ferromagnetic", "kind_of_order_is_decided_in_this_method": false}, "notes_on_the_results": {"notes": ["The remaining notes are on the crystal's structure and ground state.", "The magnetic order is undecided, since the lowest states are too close to rank with confidence."]}, "run_times": {"this_property": ["Our DFT code, r²SCAN+rVV10 single point with Bader charges (44 atoms, 72 k-points, spin-polarised): 2.4 min on 16 vCPUs (Intel Xeon)."]}}